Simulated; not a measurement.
{"reaction": "Ni(CO)3 + HBr → NiHBr(CO)3", "what": "Oxidative addition in the gas: the metal inserts into the Br–H bond of HBr.", "about": "One reaction of two uncharged molecules in the gas. The first is a precursor for atomic layer or chemical vapour deposition, a fragment of one or the product of its earlier exchanges, and the other a co-reactant, etchant, by-product or radical that it may meet. Such reactions run where doses overlap, and are only analogues of those on a surface. The reaction was listed by rule, so the same pair may react faster in another way, and its molecules may never have been made. Each is taken as a monomer, though some, such as BH3 and many of Al's, dimerise. Formulas show which atoms are joined, and no multiple bonds.", "method": {"program": "PySCF 2.15.1, in Gaussian basis sets with density fitting. Elements beyond Kr have scalar-relativistic core potentials, and lighter ones no relativity.", "search": "The learned potential OrbMol-v2 searched each molecule's shapes, conformers and spins. It sought the path from random guesses with the bonds half made, and by drawing the free molecules together, and followed each saddle down on both sides. Isomers of one complex are taken to interconvert freely.", "structures": "The lowest few forms of each molecule and the lowest path's saddles were relaxed in ωB97X-D3(BJ), in def2-TZVP with def2-SVP on C and H. So were that path's intermediates, and the reactants' complex and the deepest one where the potential binds them by over 34 kJ/mol, in one whole spin. That functional also gave the harmonic vibrations (by finite differences), the dipoles, the Mayer bond orders and the Hirshfeld charges, whose free atoms are spherical, spin-restricted Hartree–Fock ones. A structure that is marked as repeated is ωB97X-V's instead, as are its vibrations.", "energies": "Single points on those structures in def2-TZVPD, with no counterpoise correction. ωB97M-V is the main method, and each molecule has the spin that is lowest in it. Open shells are unrestricted, and so is a singlet saddle, pair's complex or molecule with a partly filled d shell, where ωB97X-D3(BJ) finds that lower. Those states were tested for stability only in that functional, from which the others start. The d⁰ molecules of Cr, Ru and Os were tested too, unless a doubt says otherwise, but are taken as open shells only where all four functionals prefer that by 8 kJ/mol or more, since exact exchange favours it. Other singlet molecules are restricted and untested. r²SCAN has no exact exchange, and usually puts barriers too low. Spin–orbit coupling is left out, but for the levels of free O, OH and halogen atoms, which are from separate first-order PBE0 runs in our DFT code.", "CCSD(T)": "On restricted Hartree–Fock orbitals with a frozen core, in def2-TZVPP, plus MP2's change on going to def2-QZVPP. It isn't extrapolated to a complete basis. Transition metals' outer s and p shells, and the d shells of Ga to Br and In to I, are correlated in these valence bases with no counterpoise correction, which overbinds their saddles and complexes (by up to 26 kJ/mol, or 39%, in a few tests in MP2).", "thermal_terms": "Ideal gases at 1 bar, of rigid rotors with unscaled harmonic vibrations, each in one conformer. The entropy of modes under about 100 cm⁻¹ is damped by Grimme's formula. All the methods share these terms."}, "known_errors": ["Against measurements on small molecules, ωB97M-V missed three of our five marks. Its reaction enthalpies are off by 7 kJ/mol on average (8%) in 27 cases with no transition metal, which passed, and by 20 (24%) in 14 with one, which missed. Its 16 rates of abstraction are off threefold on average, which passed. Its 12 other rates are off twentyfold, and their changes between like cases by 106%, which missed. The worst are its only two of transition metals: Ti(NMe2)4 with NH3 is ten million times too slow, for no known reason, and Fe(CO)4 with H2, which changes spin, 20,000 times too fast. Its 20 activation energies are off by 7 kJ/mol (42%), which missed. In that order CCSD(T), which lacks that Ti case, is off by 6%, 16%, elevenfold, eightfold and 21%. Four more cases have no calculated rate. Nearly all the rates are of silanes and germanes, and none is of Mo, W, Ru, Rh or Ir, nor of an exchange between centres, a silylation, an addition to an oxo or a transfer of O.", "In 47 random cases with a rate, most of them small, a separate search from other random starts gave one over ten times higher in 1 (2%), by 300,000 times, and over ten times lower in 2.", "DFT refines only the potential's lowest saddle for a stage, unless that fails. "], "molecules": {"Ni(CO)3": {"spin": "singlet", "charges_e": ["Ni -0.04"], "dipole_D": 0.0, "symmetry_number": 6}, "HBr": {"spin": "singlet", "reacting_bonds": ["Br–H 1.42 Å, order 0.99"], "charges_e": ["Br -0.10"], "dipole_D": 0.95, "symmetry_number": 1}, "NiHBr(CO)3": {"spin": "singlet", "reacting_bonds": ["Ni–Br 2.35 Å, order 0.82", "Ni–H 1.44 Å, order 0.80"], "charges_e": ["Ni -0.01"], "dipole_D": 4.01, "symmetry_number": 3}}, "the_parted_bond_in_the_product": "Br–H 3.79 Å, order 0.06", "reaction_enthalpy_at_298_K_kJ_mol": {"ωB97M-V": -7.5, "PW6B95-D3(BJ)": 2.9, "PBE0-D3(BJ)": 0.8, "r²SCAN-D4": -5.0, "CCSD(T)": -18.7, "range": "21.6 kJ/mol, of values near zero", "signs": "differ"}, "of_which_zero_point_kJ_mol": 7.5, "reaction_entropy_at_298_K_J_mol_K": -140.0, "ωB97M-V_reaction_free_energy_at_1_bar_kJ_mol": {"100 °C": 45.2, "200 °C": 59.9, "300 °C": 74.5, "400 °C": 89.0}, "paths": [{"whole_spin": "singlet", "tries": 192, "path": "The lowest found, which DFT didn't confirm whole, so it has no rate. A lower one may exist.", "stages": [{"repeated": "So it was repeated in ωB97X-V, which gave any structure and vibrations here.", "no_saddle_in_DFT": "On the potential the free reactants can fall together into an intermediate with both the old and the new bonds with no barrier. ωB97X-V single points at 21 places on that approach, from +3 to +6 kJ/mol over those molecules in their lowest spins (with the zero of the first run), rise by 14 kJ/mol, so there may be a barrier of up to about that, but a search from their top found no saddle of this reaction."}, {"no_saddle_in_DFT": "The potential has one between an intermediate with both the old and the new bonds and the product. DFT converged one from it, but its descents didn't reach those minima.", "electronic_energy_of_the_potentials_saddle_over_the_free_reactants_kJ_mol": {"ωB97M-V": 26.8, "PW6B95-D3(BJ)": 32.9, "PBE0-D3(BJ)": 31.2, "r²SCAN-D4": 34.5, "range": "7.7 kJ/mol, 25% of their mean size", "signs": "agree"}}], "lowest_complexes_found": [{"what": "an intermediate with both the old and the new bonds", "enthalpy_over_the_free_reactants_at_298_K_kJ_mol": {"ωB97M-V": -7.3, "PW6B95-D3(BJ)": -7.0, "PBE0-D3(BJ)": -12.7, "r²SCAN-D4": -22.7, "range": "15.7 kJ/mol, 126% of their mean size", "signs": "agree"}, "entropy_at_298_K_J_mol_K": -119.4, "parting": ["Br–H 1.46 Å, order 0.83"], "forming": ["Ni–Br 2.71 Å, order 0.28", "Ni–H 1.93 Å, order 0.12"], "charge_on_the_first_reactants_atoms_e": -0.06}]}], "doubts": ["Some of these results are doubtful; see the notes after them."], "notes_on_the_results": {"doubts": ["CCSD(T) is unsure for NiHBr(CO)3, whose T1 diagnostic is 0.046."]}, "run_times": ["search over shapes, conformers and spins, with the learned potential OrbMol-v2, 3 runs (2 to 9 atoms): 14 to 32 s each on 4 vCPUs (AMD EPYC).", "ωB97X-D3(BJ) relaxations and vibrations, and single points in four functionals, in PySCF, 2 runs (7 to 9 atoms): 214 to 1,828 s each on 8 vCPUs (AMD EPYC, Intel Xeon).", "ωB97X-D3(BJ) relaxations and vibrations, and single points in four functionals, in PySCF (2 atoms): 10 s on 4 vCPUs (AMD EPYC).", "search for a reaction's path, with the learned potential OrbMol-v2, 2 runs (9 atoms): 156 to 266 s each on 16 vCPUs (AMD EPYC).", "ωB97X-D3(BJ) single points along a path, and a saddle search from its top, in PySCF (9 atoms): 4,233 s on 8 vCPUs (Intel Xeon).", "ωB97X-V single points along a path, and a saddle search from its top, in PySCF (9 atoms): 4,946 s on 32 vCPUs (AMD EPYC).", "ωB97X-D3(BJ) saddle search and vibrations, and single points in four functionals, in PySCF (9 atoms): 1,329 s on 8 vCPUs (AMD EPYC).", "ωB97X-D3(BJ) relaxation of a complex, its vibrations, and single points in four functionals, in PySCF (9 atoms): 668 s on 8 vCPUs (AMD EPYC).", "CCSD(T) in a triple-zeta basis, and MP2 in that and a quadruple-zeta one, in PySCF, 2 runs (7 to 9 atoms): 718 to 3,844 s each on 16 vCPUs (AMD EPYC).", "CCSD(T) in a triple-zeta basis, and MP2 in that and a quadruple-zeta one, in PySCF (2 atoms): 6 s on 4 vCPUs (AMD EPYC)."]}